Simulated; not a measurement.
{"material": "Pm-3m LuMg(110) on Fm-3m Rb₂O(111)", "family": "metals on semiconductors and insulators", "design": {"substrate": "Rb2O", "film": "LuMg", "fit": 1}, "method": "One abrupt interface between two stoichiometric slabs in vacuum, at 0 K, with the film strained to the substrate. Indices are on the axes of each space group's standard setting. Each crystal was relaxed beforehand in r²SCAN+rVV10 in VASP. The learned potential PET-MAD ranked its faces and endings, and with D3 chose the arrangement, and but for magnetic metals and some other magnets set the film's thinning and inner displacements and each slab's far face, which DFT holds as they are. r²SCAN+rVV10 in our DFT code (PAW, 480 eV, dipole correction) relaxed up to 6 Å on each side of the interface, and the same atoms of each slab alone, for up to three pairs of endings. The values are those of the pair with the highest work of separation less the cost of its two cuts, which is the potential's less what the bare slabs gain in DFT. Band edges are those of the unstrained bulk crystals in HSE06, plus any spin–orbit shift from r²SCAN in VASP, lined up by the atoms' potentials in each slab's middle, and followed to the interface along any field there.", "check_against_measurements": {"summary": "The barriers were compared with published measurements on 249 pairs, whatever face was measured and with a pair's two barriers related by its measured gap, and were 0.45 eV off for electrons and 0.53 for holes (root mean square), with the largest misses on wide gaps. Their differences between two substrates under one metal beat predicting none, though for electrons only narrowly without the gaps of over 5 eV, but those between two metals on one substrate didn't: they were 0.44 eV off against 0.38, though 70% of those measured at 0.2 eV or more had the right sign. The works were compared with those of 62 pairs, mostly from liquid drops on ceramics or glass and then raised by 28% (the median by which the solid metals' calculated surface energies exceed their liquids' measured surface tensions), and were 0.76 J/m² too high on average, most of all on nitrides, SiC and diamond, and their differences were worse than predicting none (1.04 against 0.54 J/m²). The dipole is unchecked. Where two metals' barriers were calculated to differ by 0.65 eV or more, the measured difference was typically a third of that, so a ranking of metals is the calculation's, and may not hold in real contacts. The 25 electron barriers that were calculated at 0.6 eV or less, with 1.5 eV or more for holes, were 0.5 eV too low on average. About a fifth of the library was added after this comparison: most of its magnets, ordered alloys and semimetals, every crystal of over 24 atoms, and those with Pr, Nd or a noble gas. Eleven electron barriers with those metals, seven of them Cr's, were then 0.77 eV off, or 0.43 without Cr on BN, which was 2.2 eV too low. Three more were stopped unfinished.", "properties": {"electron barrier": {"bar": "missed, with an error in a change of substrate of 0.63 eV, against a bar of 0.40 and 1.31 for predicting no change", "least_change_taken_as_resolved": "0.65 eV"}, "hole barrier": {"bar": "missed, with an error in a change of substrate of 0.80 eV, against a bar of 0.40 and 1.71 for predicting no change", "least_change_taken_as_resolved": "0.8 eV"}}, "failed": {"a barrier's change between two metals on one substrate": "an error of 0.44 eV, against a bar of 0.40 and 0.38 for predicting no change", "work of separation": "an error in a change of 1.04 J/m², against a bar of 0.45 and 0.54 for predicting no change"}}, "known_limit": "Against measurements of liquid metals on crystals with a gap, this method's works of separation did worse than predicting no change. They are those of ideal, clean faces, and can be many times the measured ones, above all on diamond, SiC and nitrides. Where our DFT code holds a lanthanide's 4f shell in the core, it uses pslibrary's PAW files with an added f projector. That projector was set by agreement with VASP, so a repeat in VASP isn't wholly independent. Our DFT code often warns that a k-mesh, which is shifted off Γ, lacks the crystal's symmetry. For 107 bulk crystals with that warning, the HSE06 gaps were within 0.1 eV of VASP's. Its effect on the slabs is untested.", "warnings": ["The 4f electrons of Lu are held in the core, as for a trivalent atom, by pslibrary's PAW files with an added f projector that was set by agreement with VASP.", "Nothing tests how far the two crystals would react in time, or whether this interface could be grown. Other faces, endings or oxygen contents can give very different values."], "caution": "Some of these results are doubtful; see the notes after them.", "substrate": {"formula": "Rb2O", "space_group": "Fm-3m", "lattice_lengths_A": [6.706, 6.706, 6.706], "face": "(111)", "cells_in_the_ending": 1, "outer_planes_before_relaxing": "Rb, O at 1.0 Å, Rb at 1.9 Å", "on_the_relaxed_bare_face": "each element's outermost atom lies at a depth of 0.0 Å for Rb and 1.1 Å for O", "hse06_gap_eV": 2.75, "r2scan_rvv10_gap_without_spin_orbit_coupling_eV": 1.77, "spin_orbit_coupling_included": true, "bare_ionisation_energy_eV": 2.36, "bare_electron_affinity_eV": -0.38}, "film": {"formula": "LuMg", "space_group": "Pm-3m", "lattice_lengths_A": [3.71, 3.71, 3.71], "face": "(110)", "cells_in_the_ending": 1, "outer_planes_before_relaxing": "LuMg, LuMg at 2.6 Å", "on_the_relaxed_bare_face": "each element's outermost atom lies at a depth of 0.0 Å for Mg and 0.3 Å for Lu", "note": "The lattice lengths are the unstrained crystal's, and the bare levels the strained film's.", "bare_work_function_eV": 3.9}, "fit": "8 cells of LuMg(110) on 8 of Rb₂O(111), with [1-11] along [2-31], in 155.8 Å² and 200 atoms; the film is strained by +2.8% and −2.7% in the plane and +0.1% along its normal", "values": {"electron_barrier_eV": 2.03, "hole_barrier_eV": 0.72, "work_of_separation_J_per_m2": 0.33, "shortest_distance_across_A": 3.79, "interface_dipole_eV": 2.26}, "standard_errors": {}, "definitions": {"electron_barrier_eV": "The substrate's conduction edge less the Fermi level.", "hole_barrier_eV": "The Fermi level less the substrate's valence edge.", "work_of_separation_J_per_m2": "The energy to part the interface into two relaxed slabs, with the film still strained.", "shortest_distance_across_A": "The shortest distance between an atom of the substrate and one of the film.", "interface_dipole_eV": "How far joining raises the film's levels against the substrate's, from where a common vacuum level puts them."}, "search": ["the learned potential PET-MAD, with D3's dispersion, relaxed 32 placings, and has a work of separation of 0.37 J/m² for this one", "Rb₂O ends, before relaxing and in one cell of its face, in Rb, O at 1.0 Å, Rb at 1.9 Å", "LuMg ends, before relaxing and in one cell of its face, in LuMg, LuMg at 2.6 Å"], "other_endings": [], "bonding": "shortest distance across 3.79 Å (Mg–Rb, the film's atom first); contacts within 1.17 times their covalent radii and 0.7 Å of both atoms' shortest: Mg–Rb 3.9 per nm² at 3.79–4.08 Å, Lu–Rb 5.8 per nm² at 4.04–4.67 Å", "structure": {"cell_A": [[-2.371, 12.319, 0.0], [-11.854, -4.106, 0.0], [0.0, 0.0, 46.08]], "symbols": "Rb O Rb Rb O Rb Rb O Rb Rb O Rb Rb O Rb Rb O Rb Rb O Rb Rb O Rb Rb O Rb Rb O Rb Rb O Rb Rb O Rb Rb O Rb Rb O Rb Rb O Rb Rb O Rb Rb O Rb Rb O Rb Rb O Rb Rb O Rb Rb O Rb Rb O Rb Rb O Rb Rb O Rb Rb O Rb Rb O Rb Rb O Rb Rb O Rb Rb O Rb Rb O Rb Rb O Rb Rb O Rb Rb O Rb Rb O Rb Rb O Rb Rb O Rb Rb O Rb Rb O Rb Rb O Rb Rb O Rb Lu Mg Lu Mg Lu Mg Lu Mg Lu Mg Lu Mg Lu Mg Lu Mg Lu Mg Lu Mg Lu Mg Lu Mg Lu Mg Lu Mg Lu Mg Lu Mg Lu Mg Lu Mg Lu Mg Lu Mg Lu Mg Lu Mg Lu Mg Lu Mg Lu Mg Lu Mg Lu Mg Lu Mg Lu Mg Lu Mg Lu Mg Lu Mg Lu Mg Lu Mg Lu Mg Lu Mg Lu Mg Lu Mg Lu Mg Lu Mg", "substrate_atoms": 120, "positions_from_the_learned_potential_A": [[-7.11, 1.36, 7.02], [-9.49, 2.74, 8.19], [-9.48, -0.0, 9.14], [-9.48, 2.74, 11.1], [-9.48, -0.0, 12.08], [-7.11, 1.37, 13.05], [-9.48, -0.0, 14.99], [-7.11, 1.37, 15.95], [-9.48, 2.74, 16.92], [-7.11, 1.37, 18.86], [-9.48, 2.74, 19.83], [-9.48, 0.0, 20.85], [-9.51, 2.74, 22.85], [-9.53, 0.0, 23.63], [-7.08, 1.47, 24.92], [-9.48, 5.47, 7.02], [-11.86, 6.84, 8.19], [-11.85, 4.1, 9.14], [-11.85, 6.84, 11.1], [-11.85, 4.11, 12.08], [-9.48, 5.48, 13.05], [-11.85, 4.11, 14.99], [-9.48, 5.48, 15.95], [-11.85, 6.84, 16.92], [-9.48, 5.48, 18.86], [-11.85, 6.84, 19.83], [-11.85, 4.11, 20.85], [-11.86, 6.87, 22.82], [-11.85, 4.13, 23.63], [-9.57, 5.49, 24.89], [-2.37, 1.36, 7.02], [-4.75, 2.74, 8.19], [-4.74, -0.0, 9.14], [-4.74, 2.74, 11.1], [-4.74, -0.0, 12.08], [-2.37, 1.37, 13.05], [-4.74, -0.0, 14.99], [-2.37, 1.37, 15.95], [-4.74, 2.74, 16.92], [-2.37, 1.37, 18.86], [-4.74, 2.74, 19.83], [-4.74, -0.01, 20.87], [-4.72, 2.74, 22.85], [-4.73, 0.04, 23.71], [-2.34, 1.36, 24.92], [-4.74, 5.47, 7.02], [-7.12, 6.84, 8.19], [-7.11, 4.1, 9.14], [-7.11, 6.84, 11.1], [-7.11, 4.11, 12.08], [-4.74, 5.48, 13.05], [-7.11, 4.11, 14.99], [-4.74, 5.48, 15.95], [-7.11, 6.84, 16.92], [-4.74, 5.48, 18.86], [-7.11, 6.84, 19.83], [-7.12, 4.1, 20.87], [-7.12, 6.84, 22.9], [-7.13, 4.11, 23.7], [-4.7, 5.45, 24.92], [-7.11, 9.58, 7.02], [-7.12, -1.37, 8.19], [-9.48, 8.21, 9.14], [-7.11, -1.37, 11.1], [-9.48, 8.21, 12.08], [-7.11, 9.58, 13.05], [-9.48, 8.21, 14.99], [-7.11, 9.58, 15.95], [-7.11, -1.37, 16.92], [-7.11, 9.58, 18.86], [-7.11, -1.37, 19.83], [-9.47, 8.23, 20.87], [-7.11, -1.32, 22.89], [-9.5, 8.25, 23.69], [-7.11, 9.56, 24.96], [-9.48, -2.74, 7.02], [-11.86, -1.37, 8.19], [-14.22, 8.21, 9.14], [-11.85, -1.37, 11.1], [-14.23, 8.21, 12.08], [-9.48, -2.74, 13.05], [-14.23, 8.21, 14.99], [-9.48, -2.74, 15.95], [-11.85, -1.37, 16.92], [-9.48, -2.74, 18.86], [-11.85, -1.37, 19.83], [-2.38, 12.3, 20.84], [-11.86, -1.39, 22.82], [-14.22, 8.19, 23.66], [-9.49, -2.71, 24.88], [-11.85, 1.36, 7.02], [-2.38, 6.84, 8.19], [-2.37, 4.1, 9.14], [-2.37, 6.84, 11.1], [-2.37, 4.11, 12.08], [-11.85, 1.37, 13.05], [-2.37, 4.11, 14.99], [-11.85, 1.37, 15.95], [-2.37, 6.84, 16.92], [-11.85, 1.37, 18.86], [-2.37, 6.84, 19.83], [-2.37, 4.11, 20.85], [-2.34, 6.83, 22.86], [-2.35, 4.09, 23.68], [-11.83, 1.29, 24.92], [-2.37, 9.58, 7.02], [-4.75, 10.95, 8.19], [-4.74, 8.21, 9.14], [-4.74, 10.95, 11.1], [-4.74, 8.21, 12.08], [-2.37, 9.58, 13.05], [-4.74, 8.21, 14.99], [-2.37, 9.58, 15.95], [-4.74, 10.95, 16.92], [-2.37, 9.58, 18.86], [-4.74, 10.95, 19.83], [-4.73, 8.2, 20.89], [-4.75, 10.94, 22.89], [-4.73, 8.2, 23.72], [-2.34, 9.56, 24.89], [-2.36, 2.79, 38.82], [-1.76, -0.29, 39.06], [-0.43, 0.99, 36.45], [-3.69, 1.5, 36.31], [-2.36, 2.79, 33.78], [-1.77, -0.29, 33.78], [-0.43, 1.0, 31.12], [-3.7, 1.5, 31.21], [-2.34, 2.82, 28.72], [-1.77, -0.3, 28.5], [-12.73, 7.41, 38.82], [-12.14, 4.33, 39.06], [-10.81, 5.61, 36.45], [-2.21, 10.23, 36.31], [-12.74, 7.41, 33.78], [-12.14, 4.33, 33.78], [-10.81, 5.59, 31.11], [-2.21, 10.24, 31.23], [-12.75, 7.41, 28.67], [-12.13, 4.33, 28.44], [-5.02, 0.22, 38.82], [-6.8, 9.46, 39.06], [-5.47, 10.74, 36.45], [-6.36, -1.07, 36.31], [-5.03, 0.22, 33.78], [-6.81, 9.46, 33.78], [-5.46, 10.76, 31.16], [-6.34, -1.07, 31.21], [-5.02, 0.22, 28.63], [-6.81, 9.46, 28.64], [-3.54, 8.95, 38.82], [-2.95, 5.87, 39.06], [-1.62, 7.15, 36.45], [-4.87, 7.66, 36.31], [-3.55, 8.95, 33.78], [-2.96, 5.87, 33.78], [-1.61, 7.16, 31.13], [-4.88, 7.67, 31.25], [-3.57, 8.95, 28.73], [-2.93, 5.9, 28.49], [-11.54, 1.25, 38.82], [-10.95, -1.83, 39.06], [-9.62, -0.55, 36.45], [-1.02, 4.07, 36.31], [-11.55, 1.25, 33.78], [-10.96, -1.83, 33.78], [-9.62, -0.56, 31.15], [-1.04, 4.06, 31.27], [-11.54, 1.26, 28.83], [-10.95, -1.81, 28.49], [-7.69, -2.35, 38.82], [-9.47, 6.89, 39.06], [-8.14, 8.17, 36.45], [-11.39, 8.69, 36.31], [-7.7, -2.34, 33.78], [-9.48, 6.9, 33.78], [-8.15, 8.16, 31.17], [-11.41, 8.67, 31.23], [-7.68, -2.37, 28.71], [-9.46, 6.89, 28.52], [-6.21, 6.38, 38.82], [-5.62, 3.3, 39.06], [-4.29, 4.58, 36.45], [-7.54, 5.09, 36.31], [-6.22, 6.38, 33.78], [-5.62, 3.3, 33.78], [-4.28, 4.59, 31.13], [-7.55, 5.08, 31.24], [-6.22, 6.39, 28.73], [-5.58, 3.31, 28.47], [-8.88, 3.81, 38.82], [-8.28, 0.73, 39.06], [-6.95, 2.01, 36.45], [-10.21, 2.53, 36.31], [-8.88, 3.82, 33.78], [-8.29, 0.74, 33.78], [-6.95, 2.01, 31.11], [-10.18, 2.53, 31.27], [-8.85, 3.79, 28.7], [-8.33, 0.68, 28.51]], "relaxed_positions_A": [[-7.11, 1.36, 7.02], [-9.49, 2.74, 8.19], [-9.48, -0.0, 9.14], [-9.48, 2.74, 11.1], [-9.48, 0.0, 12.08], [-7.11, 1.37, 13.05], [-9.48, 0.0, 14.99], [-7.11, 1.37, 15.95], [-9.48, 2.74, 16.92], [-7.11, 1.37, 18.86], [-9.48, 2.74, 19.83], [-9.48, -0.0, 20.79], [-9.5, 2.73, 22.78], [-9.5, -0.0, 23.57], [-7.09, 1.42, 24.84], [-9.48, 5.47, 7.02], [-11.86, 6.84, 8.19], [-11.85, 4.1, 9.14], [-11.85, 6.84, 11.1], [-11.85, 4.11, 12.08], [-9.48, 5.48, 13.05], [-11.85, 4.11, 14.99], [-9.48, 5.48, 15.95], [-11.85, 6.84, 16.92], [-9.48, 5.48, 18.86], [-11.85, 6.84, 19.83], [-11.85, 4.11, 20.8], [-11.86, 6.86, 22.75], [-11.85, 4.13, 23.58], [-9.53, 5.48, 24.82], [-2.37, 1.36, 7.02], [-4.75, 2.74, 8.19], [-4.74, -0.0, 9.14], [-4.74, 2.74, 11.1], [-4.74, 0.0, 12.08], [-2.37, 1.37, 13.05], [-4.74, 0.0, 14.99], [-2.37, 1.37, 15.95], [-4.74, 2.74, 16.92], [-2.37, 1.37, 18.86], [-4.74, 2.74, 19.83], [-4.74, -0.01, 20.81], [-4.72, 2.73, 22.77], [-4.73, 0.01, 23.61], [-2.34, 1.36, 24.84], [-4.74, 5.47, 7.02], [-7.12, 6.84, 8.19], [-7.11, 4.1, 9.14], [-7.11, 6.84, 11.1], [-7.11, 4.11, 12.08], [-4.74, 5.48, 13.05], [-7.11, 4.11, 14.99], [-4.74, 5.48, 15.95], [-7.11, 6.84, 16.92], [-4.74, 5.48, 18.86], [-7.11, 6.84, 19.83], [-7.11, 4.1, 20.8], [-7.11, 6.83, 22.79], [-7.1, 4.09, 23.56], [-4.71, 5.44, 24.84], [-7.11, 9.58, 7.02], [-7.12, -1.37, 8.19], [-9.48, 8.21, 9.14], [-7.11, -1.37, 11.1], [-9.48, 8.21, 12.08], [-7.11, 9.58, 13.05], [-9.48, 8.21, 14.99], [-7.11, 9.58, 15.95], [-7.11, -1.37, 16.92], [-7.11, 9.58, 18.86], [-7.11, -1.37, 19.83], [-9.47, 8.22, 20.81], [-7.11, -1.35, 22.79], [-9.49, 8.22, 23.58], [-7.12, 9.57, 24.83], [-9.48, -2.74, 7.02], [-11.86, -1.37, 8.19], [-14.22, 8.21, 9.14], [-11.85, -1.37, 11.1], [-14.23, 8.21, 12.08], [-9.48, -2.74, 13.05], [-14.23, 8.21, 14.99], [-9.48, -2.74, 15.95], [-11.85, -1.37, 16.92], [-9.48, -2.74, 18.86], [-11.85, -1.37, 19.83], [-2.38, 12.32, 20.79], [-11.86, -1.37, 22.75], [-14.23, 8.22, 23.55], [-9.5, -2.71, 24.83], [-11.85, 1.36, 7.02], [-2.38, 6.84, 8.19], [-2.37, 4.1, 9.14], [-2.37, 6.84, 11.1], [-2.37, 4.11, 12.08], [-11.85, 1.37, 13.05], [-2.37, 4.11, 14.99], [-11.85, 1.37, 15.95], [-2.37, 6.84, 16.92], [-11.85, 1.37, 18.86], [-2.37, 6.84, 19.83], [-2.37, 4.11, 20.8], [-2.36, 6.85, 22.79], [-2.36, 4.11, 23.59], [-11.85, 1.34, 24.86], [-2.37, 9.58, 7.02], [-4.75, 10.95, 8.19], [-4.74, 8.21, 9.14], [-4.74, 10.95, 11.1], [-4.74, 8.21, 12.08], [-2.37, 9.58, 13.05], [-4.74, 8.21, 14.99], [-2.37, 9.58, 15.95], [-4.74, 10.95, 16.92], [-2.37, 9.58, 18.86], [-4.74, 10.95, 19.83], [-4.74, 8.21, 20.81], [-4.74, 10.94, 22.79], [-4.73, 8.2, 23.6], [-2.35, 9.58, 24.84], [-2.35, 2.79, 38.95], [-1.76, -0.29, 39.19], [-0.43, 0.99, 36.57], [-3.69, 1.5, 36.43], [-2.36, 2.79, 33.91], [-1.77, -0.29, 33.91], [-0.44, 1.0, 31.18], [-3.7, 1.51, 31.35], [-2.36, 2.8, 28.83], [-1.76, -0.29, 28.5], [-12.73, 7.41, 38.95], [-12.13, 4.32, 39.19], [-10.8, 5.61, 36.57], [-2.2, 10.22, 36.43], [-12.73, 7.41, 33.91], [-12.14, 4.33, 33.91], [-10.82, 5.6, 31.16], [-2.21, 10.24, 31.37], [-12.74, 7.4, 28.84], [-12.15, 4.32, 28.43], [-5.02, 0.22, 38.95], [-6.8, 9.46, 39.19], [-5.47, 10.74, 36.57], [-6.35, -1.07, 36.43], [-5.03, 0.22, 33.91], [-6.81, 9.46, 33.91], [-5.46, 10.76, 31.2], [-6.34, -1.06, 31.35], [-5.02, 0.23, 28.78], [-6.81, 9.46, 28.61], [-3.54, 8.95, 38.95], [-2.94, 5.86, 39.19], [-1.62, 7.15, 36.57], [-4.87, 7.66, 36.43], [-3.55, 8.95, 33.91], [-2.95, 5.87, 33.91], [-1.61, 7.16, 31.17], [-4.89, 7.67, 31.36], [-3.55, 8.95, 28.85], [-2.93, 5.89, 28.49], [-11.54, 1.25, 38.95], [-10.95, -1.83, 39.19], [-9.62, -0.55, 36.57], [-1.02, 4.06, 36.43], [-11.55, 1.25, 33.91], [-10.95, -1.83, 33.91], [-9.62, -0.56, 31.19], [-1.04, 4.07, 31.38], [-11.54, 1.25, 28.89], [-10.96, -1.82, 28.5], [-7.69, -2.35, 38.95], [-9.46, 6.89, 39.19], [-8.14, 8.17, 36.57], [-11.39, 8.68, 36.43], [-7.69, -2.34, 33.91], [-9.47, 6.89, 33.91], [-8.15, 8.16, 31.21], [-11.4, 8.68, 31.37], [-7.69, -2.35, 28.83], [-9.46, 6.9, 28.52], [-6.21, 6.38, 38.95], [-5.61, 3.3, 39.19], [-4.28, 4.58, 36.57], [-7.54, 5.09, 36.43], [-6.21, 6.38, 33.91], [-5.62, 3.3, 33.91], [-4.29, 4.6, 31.17], [-7.55, 5.09, 31.37], [-6.22, 6.38, 28.83], [-5.61, 3.3, 28.47], [-8.87, 3.81, 38.95], [-8.28, 0.73, 39.19], [-6.95, 2.01, 36.57], [-10.21, 2.52, 36.43], [-8.88, 3.82, 33.91], [-8.29, 0.74, 33.91], [-6.95, 2.01, 31.16], [-10.19, 2.53, 31.39], [-8.88, 3.8, 28.84], [-8.32, 0.71, 28.51]], "largest_force_eV_per_A": 0.064}, "notes_on_the_results": {"warnings": ["Alone, the slab of Rb₂O has states deep in its gap, as a face that isn't fully reconstructed does. Its bare levels, the dipole and the work may therefore be far from a real surface's, and so may the line-up where the crystals hardly bond."]}, "run_times": ["structure search with the learned potential PET-MAD and D3 (200 atoms): 221 s on 16 vCPUs (AMD EPYC).", "r²SCAN+rVV10 potentials and edges of a bulk crystal in our DFT code (3 atoms): 9 s on 16 vCPUs (Intel Xeon).", "HSE06 band edges of a bulk crystal in our DFT code (3 atoms): 5 s on 16 vCPUs (AMD EPYC).", "r²SCAN+rVV10 relaxation of a slab in our DFT code, 2 runs (80 to 200 atoms): 395 to 14,181 s each on 16 vCPUs (Intel Xeon).", "r²SCAN+rVV10 single point of a slab in our DFT code (200 atoms): 4,915 s on 60 vCPUs (Intel Xeon).", "r²SCAN+rVV10 relaxation of a slab in our DFT code (120 atoms): 94 s on 16 vCPUs (Intel Xeon).", "r²SCAN+rVV10 single point of a slab in our DFT code (120 atoms): 148 s on 16 vCPUs (Intel Xeon).", "r²SCAN+rVV10 single point of a slab in our DFT code (80 atoms): 436 s on 16 vCPUs (Intel Xeon)."]}